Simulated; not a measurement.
{"property": "energy of slip along a plane", "host": "TiC", "host_structure": "rock-salt", "slip": "slip by 1/2[1 -1 0] on (1 1 0)", "condition": "+3% of normal strain", "series": ["The slip by 1/2[1 -1 0] on (1 1 0) in rock-salt TiC, by normal strain"], "definition": "It's the generalised stacking-fault energy: the excess over the perfect crystal, for each unit of area, as the crystal above a plane slips on that below. Its highest value is the unstable fault energy, and isn't a dislocation's Peierls barrier. On the straight path the atoms and the cell relax only along the normal. Its second half mirrors its first. No atom relaxes along the vector, and the plane keeps its smallest cell, so a lower route may exist. The strain lies along the normal, with the plane's lattice held. Every functional's energy is at r²SCAN's constant normal stress, and counts the work done against that, which is most of the strain's effect, so their agreement on it says little.", "method": "r²SCAN, with plane waves and PAW, in a leaning periodic cell of 28 atoms with no vacuum, and one slip plane in its 22 Å. The learned potential PET-MAD mapped 121 shifts, up to 1.1 Å to either side of the straight path, in the unstrained neutral crystal. It found no route over 4% lower, and r²SCAN's top fell by under 2% when it was shaken and freed sideways. The plane waves faded out smoothly about a cutoff of 390 eV, with Gaussian smearing of 0.2 eV, and energies are taken to zero width. It was relaxed on 11×8×1 (generalised) k-points, and its energy is on 18×13×2 (generalised). The DFT code's search for lower electronic states ran on each final structure, and included magnetic ones. PBEsol, RPBE and LDA repeated the highest points as single points on r²SCAN's structures, at 390, 390 and 390 eV. The structures were scaled by 0.992 for PBEsol, 1.007 for RPBE and 0.985 for LDA, which brings the pure host to that functional's own volume. There is no spin–orbit coupling, and no vibration or temperature. Neighbours are listed out to 2.64 Å, or to 1.22 times the nearest one's distance if that is more.", "known_errors": "The energy of slip hasn't been checked against measurements. Cells half as long again moved six curves' tops by 0.3% on average. A search on a wider grid, with about four times the points, found no lower unbroken path for any of 20 curves drawn at random. The effect of strain or of carriers hasn't been checked against measurements.", "geometry_r2SCAN": {"vector_in_the_printed_cells_ang": [3.06, 0.0, 0.0], "its_length_ang": 3.06, "gap_between_the_atomic_planes_ang": 1.576}, "straight_path": {"highest_energy_mJ_per_m2": {"r2SCAN": 1827, "PBEsol": 2006, "RPBE": 1581, "LDA": 2136}, "agreement": "The methods agree on the sign. They span 555, or 29% of their mean size.", "its_share_of_the_vector": 0.5, "steepest_slope_r2SCAN_GPa": 20.53, "curve_r2SCAN": {"share_of_the_vector": [0.083, 0.167, 0.25, 0.333, 0.417, 0.5], "energy_mJ_per_m2": [242, 741, 1221, 1568, 1764, 1827], "restoring_stress_GPa": [16.94, 20.33, 16.57, 10.59, 4.94, 0.0], "expansion_along_the_normal_ang": [0.05, 0.15, 0.25, 0.34, 0.4, 0.41], "shortest_distance_across_the_plane_ang": ["Ti–C 2.08", "Ti–C 2.04", "Ti–C 2.05", "Ti–C 2.06", "Ti–C 2.08", "C–Ti 2.08"]}, "at_the_highest_point_r2SCAN": {"on_the_coarser_mesh_mJ_per_m2": 1824, "nearest_inequivalent_atoms": [{"element": "C", "height_ang": -2.55, "neighbours_ang": "2 Ti at 2.109, 2 Ti at 2.164, 2 Ti at 2.253", "bader_charge_e": -1.85}, {"element": "Ti", "height_ang": -1.1, "neighbours_ang": "1 C at 2.085, 2 C at 2.109, 2 C at 2.165", "bader_charge_e": 1.76}, {"element": "C", "height_ang": 0.99, "neighbours_ang": "1 Ti at 2.085, 2 Ti at 2.165, 2 Ti at 2.181", "bader_charge_e": -1.67}, {"element": "Ti", "height_ang": 1.04, "neighbours_ang": "1 C at 2.085, 2 C at 2.109, 2 C at 2.165", "bader_charge_e": 1.76}, {"element": "C", "height_ang": 2.49, "neighbours_ang": "2 Ti at 2.109, 2 Ti at 2.164, 2 Ti at 2.253", "bader_charge_e": -1.85}, {"element": "Ti", "height_ang": 2.54, "neighbours_ang": "2 C at 2.164, 2 C at 2.181, 2 C at 2.203", "bader_charge_e": 1.79}], "cell_ang": [[3.06, 0.0, 0.0], [0.0, 4.328, 0.0], [-1.53, 0.0, 22.474]], "atoms_ang": ["Ti 1.530 2.164 0.804", "C 1.530 0.000 0.804", "Ti 0.000 0.000 2.377", "C 0.000 2.164 2.381", "Ti 1.530 2.164 3.947", "C 1.530 0.000 3.954", "Ti 0.000 0.000 5.526", "C 0.000 2.164 5.541", "Ti 1.530 2.164 7.078", "C 1.530 0.000 7.102", "Ti 0.000 0.000 8.686", "C 0.000 2.164 8.732", "Ti 1.530 2.164 10.183", "C 1.530 0.000 10.240", "Ti 1.530 0.000 12.325", "C 1.530 2.164 12.268", "Ti 0.000 2.164 13.822", "C 0.000 0.000 13.776", "Ti 1.530 0.000 15.430", "C 1.530 2.164 15.406", "Ti 0.000 2.164 16.982", "C 0.000 0.000 16.967", "Ti 1.530 0.000 18.561", "C 1.530 2.164 18.554", "Ti 0.000 2.164 20.131", "C 0.000 0.000 20.127", "Ti 1.530 0.000 21.704", "C 1.530 2.164 21.704"]}}, "perfect_crystal_r2SCAN": {"space_group": "Fm-3m (225)", "unstrained_cell_to_which_the_indices_refer": {"a_ang": 4.328, "b_ang": 4.328, "c_ang": 4.328, "alpha": 90.0, "beta": 90.0, "gamma": 90.0}, "bulk_modulus_at_fixed_shape_and_sites_GPa": 263, "stress_xx_yy_zz_GPa_tension_positive": [3.6, 3.7, 14.4], "atoms": [{"element": "Ti", "neighbours_ang": "2 C at 2.164, 4 C at 2.196", "bader_charge_e": 1.8}, {"element": "C", "neighbours_ang": "2 Ti at 2.164, 4 Ti at 2.196", "bader_charge_e": -1.8}]}, "run_times": ["r²SCAN relaxation of the perfect crystal, in the DFT code (2 atoms): 14 s on 8 vCPUs (AMD EPYC).", "a search of paths of slip on the learned potential PET-MAD (16 atoms): 40 s on 16 vCPUs (AMD EPYC).", "r²SCAN single points of the perfect crystal, in the DFT code (28 atoms): 323 s on 8 vCPUs (Intel Xeon).", "r²SCAN relaxations and single points along a slip, in the DFT code, 7 runs (28 atoms): 153 to 350 s each on 16 vCPUs (AMD EPYC, Intel Xeon).", "PBEsol search for the perfect crystal's volume, in the DFT code (2 atoms): 12 s on 8 vCPUs (AMD EPYC 9755).", "PBEsol single points on r²SCAN's structures, in the DFT code (28 atoms): 189 s on 16 vCPUs (AMD EPYC 9755).", "RPBE search for the perfect crystal's volume, in the DFT code (2 atoms): 7 s on 8 vCPUs (AMD EPYC 9755).", "RPBE single points on r²SCAN's structures, in the DFT code (28 atoms): 195 s on 16 vCPUs (AMD EPYC 9755).", "LDA search for the perfect crystal's volume, in the DFT code (2 atoms): 5 s on 8 vCPUs (AMD EPYC 9755).", "LDA single points on r²SCAN's structures, in the DFT code (28 atoms): 137 s on 16 vCPUs (Intel Xeon 6975P-C)."]}